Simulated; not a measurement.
{"series": "Pairs of Cl on a site of O with a defect on a site of O in cuprite Cu2O, at the charge 0", "what_changes": "the partner", "about": "These values are gathered from the members' own records, and the series may have further members that aren't given here. A pair of members is compared in the methods that have both. The methods disagree on it if two put it in opposite orders, each by more than any stated margin, and it's otherwise too close to tell if one is within that margin. Signs are counted likewise. A percentage is null where the mean size is within the margin. Agreement between methods doesn't show that they're right.", "quantities": [{"quantity": "the relaxation volume, in Å³", "methods_and_checks": ["Plane-wave PAW DFT, from supercells' stresses, with each method on its own lattice. Against measurements, and as a share of their mean size, HSE06 missed the volumes of 12 dopants in Si, Ge, GaAs and diamond by 20% on average, the pressure shifts of 16 levels in Si, Ge, GaAs and InP by 19%, and the traceless dipoles of 6 defects in Si and diamond by 26%, with every clear sign right. Most of those levels' shifts are largely the band's own. No other host was checked, and so no oxide or nitride."], "members": [{"member": "Cl on a site of O", "HSE06": -2.1, "DD-r²SCAN": -6.9, "r²SCAN": -9.4}, {"member": "N on a site of O", "HSE06": 15.4, "DD-r²SCAN": 12.3, "HSEsol": 12.7}, {"member": "a vacancy of O", "HSE06": -7.3, "DD-r²SCAN": -11.1, "HSEsol": -9.6}], "agreement": {"margin": 0.7, "all methods": {"on_each_member's_sign": {"agree": 3, "disagree": 0}, "on_each_pair's_order": {"agree": 3, "disagree": 0}}, "DD-r²SCAN against HSE06": {"on_each_member's_sign": {"agree": 3, "disagree": 0}, "on_each_pair's_order": {"agree": 3, "disagree": 0}, "mean_difference": -3.9, "mean_absolute_difference_as_percent_of_the_mean_size": 47.2, "mean_absolute_difference_in_changes_between_members_as_percent_of_their_mean_size": 7.5}, "HSEsol against HSE06": {"on_each_member's_sign": {"agree": 2, "disagree": 0}, "on_each_pair's_order": {"agree": 1, "disagree": 0}, "mean_difference": -2.5, "mean_absolute_difference_as_percent_of_the_mean_size": 22.0, "mean_absolute_difference_in_changes_between_members_as_percent_of_their_mean_size": 1.8}}}]}